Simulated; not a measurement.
{"formula": "ZnAu2(SO4)4", "space_group": "Fdd2", "property": "effective masses", "method": {"name": "r²SCAN without spin–orbit coupling or phonons, as the bare bands' conductivity masses, averaged over each edge's carriers at 300 K", "program": "The DFT code and BoltzTraP2 26.3.1"}, "notes": ["A carrier's mass is the harmonic mean over directions.", "The distance to the next band is the least at one k-point, among the states within 0.1 eV of the edge.", "A density-of-states mass gives the effective density of states at 300 K, and can lie under the conductivity mass where a band isn't parabolic.", "Spin–orbit coupling on its heavy atoms can change the masses markedly.", "Values are capped at 50 mₑ. A heavier mass is only rough, and the interpolation's noise can make it far too light.", "Coordinates of k are in the reciprocal axes of the conventional cell.", "The remaining notes are on the crystal's structure and ground state.", "The gap of an oxide of Zn, Cd, In or tetravalent Sn in r²SCAN is often half the real one."], "caution": "Some of these results are doubtful; see the notes after them.", "structure": {"cell": {"a": 14.505, "b": 16.762, "c": 10.356}, "sites": [["Zn", "8a", 0, 0, -0.002], ["Au", "16b", 0.0928, 0.1229, 0.5503], ["S", "16b", 0.0554, 0.1277, 0.2598], ["S", "16b", 0.1145, 0.3794, 0.0952], ["O", "16b", 0.0305, 0.3252, 0.0723], ["O", "16b", 0.0319, 0.3234, 0.7772], ["O", "16b", 0.0508, 0.0746, 0.1503], ["O", "16b", 0.0592, 0.075, 0.8675], ["O", "16b", 0.0649, 0.0736, 0.3773], ["O", "16b", 0.0975, 0.44, 0.189], ["O", "16b", 0.1204, 0.1744, 0.7183], ["O", "16b", 0.1213, 0.4359, 0.5063]], "relaxed_in": "r²SCAN", "starting_structure": "a guess, made by putting other elements into another crystal's structure, and relaxing or resizing it with learned potentials"}, "values": {"electron_mass_mₑ": 11, "electron_masses_by_direction_mₑ": {"along a": 4.7, "along c": 17, "along b": "over 50"}, "electron_density_of_states_mass_mₑ": 19, "effective_density_of_conduction_states_at_300_K_per_cm3": 2.1e+21, "conduction_bottom_at": "near k = (0.11, 0.07, 0.52)", "distance_to_the_next_conduction_band_eV": 0.0, "hole_mass_mₑ": 14, "hole_masses_by_direction_mₑ": {"along a": 8.5, "along c": 15, "along b": 30}, "hole_density_of_states_mass_mₑ": 8.5, "effective_density_of_valence_states_at_300_K_per_cm3": 6.3e+20, "valence_top_at": "Γ", "distance_to_the_next_valence_band_eV": 0.0}, "ground_state": {"method": "r²SCAN", "program": "dft", "energy_above_hull_meV_per_atom": 0, "magnetic_order": "none"}, "notes_on_the_results": {"notes": ["Electrons, whose edge lies at a point near k = (0.11, 0.07, 0.52): 4.74 mₑ along a, 17.3 along c and 500 along b, with a harmonic mean of 11.1. Their density-of-states mass, with all bands and valleys, is 19.1 mₑ. At the edge's own wavevector, the next band lies 0.03 eV higher. Among the states within 0.1 eV of the edge, that vertical distance falls to zero."], "on_the_method": {"known_error": "We have no test on bands as narrow as its electrons' and holes', whose masses depend strongly on the functional, and whose real carriers often hop as small polarons."}}, "run_times": {"this_property": ["r²SCAN single point with band energies, 5 runs (46 atoms, 16 k-points): from 27 s (bands at 24 k-points) to 5.0 min (bands at 320 k-points) on 16 vCPUs (AMD EPYC), summing to 13 min.", "r²SCAN single point with band energies (46 atoms, 16 k-points, bands at 1 k-point): 32 s on 4 vCPUs (AMD EPYC).", "BoltzTraP2, band interpolation and Boltzmann transport (46 atoms, 12 bands, 239 irreducible k-points): 4 s on 4 vCPUs (Intel Xeon).", "Together these used 3.5 vCPU-hours."]}}